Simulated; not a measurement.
{"formula": "Cu6In", "space_group": "R-3", "property": "Bader charges", "method": {"name": "r²SCAN, with Bader's analysis of the density", "program": "our DFT code", "known_error": "In our tests on over 100 crystals, our DFT code's and VASP's mean charges of an element differed by 0.01 e in the median, and by about 0.3 e at most, in perchlorates, where our DFT code's match a calculation with all the electrons."}, "notes": ["A Bader charge is not an oxidation state: in a salt it's usually smaller, and in an alloy it also counts how the atoms share the space.", "Our own script averages the atoms' charges, and gives any maximum of the density on a bond between two like atoms of a non-metal or metalloid to those atoms.", "Electrons between the atoms, as in an electride, count as an atom's unless the density has a maximum there."], "values": {"mean_charges_e": {"Cu": -0.05, "In": 0.29}, "mean_basin_volumes_Å3": {"Cu": 12.4, "In": 16.4}}, "structure": {"cell": {"a": 10.916, "c": 2.637}, "sites": [["Cu", "18f", 0.0562, 0.2512, 0.5959], ["In", "3a", 0, 0, 0]], "relaxed_in": "r²SCAN", "starting_structure": "a guess, made by putting other elements into a known structure and scaling its cell"}, "ground_state": {"method": "r²SCAN", "program": "our DFT code", "energy_above_hull_meV_per_atom": 107, "magnetic_order": "none"}, "run_times": {"this_property": ["Our DFT code, r²SCAN single point with Bader charges (7 atoms, 1,280 k-points): 32 s on 4 vCPUs (AMD EPYC)."]}}